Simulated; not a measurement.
{"formula": "SrAs2", "space_group": "P2_1/c", "property": "orbital make-up of the electronic states", "method": {"name": "r²SCAN+rVV10, with Löwdin's projections of the states", "program": "our DFT code", "known_error": "In our tests on 61 crystals, our DFT code and VASP agreed within 0.05 eV on a centre and 1 point on a share nine times in ten, but another choice of orbitals often changes a share by 10 to 60% of itself, and typically moves a centre by 0.1 eV, or by 0.3 for an early metal's d and 0.7 for a metal's p."}, "notes": ["Our DFT code projects the states on free atoms' orbitals, made orthogonal by Löwdin's method, and our own script averages over energy, so counts and shares are approximate.", "A shell's centre is the mean energy of the middle 80% of its filled states, over all its element's atoms, and its marks are the means around their 10% and 90% points. Its count includes its share of the bonds, so a formally empty shell has one too.", "Energies are from the valence-band top, and states are counted down to −17 eV. A shell may have gaps between its marks, so its centre is a mean and needn't be a level. Weight in a distant band can pull a mark far out, and the centre too.", "The shares of the highest filled and the lowest empty state are means over any states that are degenerate with them. Those within 0.3 eV can differ, since a flatter band nearby can outweigh that state.", "The rest of the states lies in shells that aren't named, such as most elements' outer s, or in no orbital, as between the atoms. Most metals' empty p shells aren't projected on, so their neighbours' counts and shares take in part of that weight.", "The empty d shell of Sr is projected on for the shares, and not for the counts.", "The d shell of Sr is wide enough to take in part of the neighbours' states, so its weight in the filled states can be too high."], "caution": "The crystal's structure or ground state is in some doubt; see the notes after the results.", "structure": {"cell": {"a": 6.44, "b": 12.361, "c": 7.833, "beta": 128.28}, "sites": [["Sr", "2a", 0, 0, 0], ["Sr", "4e", 0.3022, 0.1738, 0.6042], ["As", "4e", 0.1348, 0.6903, 0.8143], ["As", "4e", 0.2932, 0.625, 0.3669], ["As", "4e", 0.4383, 0.5894, 0.145]], "relaxed_in": "r²SCAN+rVV10", "starting_structure": "a guess, made by putting other elements into another crystal's structure, and relaxing or resizing it with learned potentials"}, "values": {"filled_shells": {"As 4s": {"electrons_per_atom": 1.7, "centre_eV": -10.69, "lower_mark_eV": -13.2, "upper_mark_eV": -6.1}, "As 4p": {"electrons_per_atom": 3.9, "centre_eV": -2.76, "lower_mark_eV": -6.6, "upper_mark_eV": -0.7}}, "shares_within_0.3_eV_of_the_valence_band_top_percent": {"As 4p": 83, "Sr 4d": 11, "As 4s": 1, "the rest": 4}, "shares_within_0.3_eV_of_the_conduction_band_bottom_percent": {"As 4p": 45, "Sr 4d": 35, "As 4s": 12, "the rest": 8}, "shares_of_the_highest_filled_state_percent": {"As 4p": 89, "Sr 4d": 6, "As 4s": 1, "the rest": 3}, "shares_of_the_lowest_empty_state_percent": {"Sr 4d": 43, "As 4p": 40, "As 4s": 9, "the rest": 8}}, "ground_state": {"method": "r²SCAN+rVV10", "program": "our DFT code", "energy_above_hull_meV_per_atom": 31, "magnetic_order": "none"}, "notes_on_the_results": {"notes": ["The remaining notes are on the crystal's structure and ground state.", "Another structure of this formula, one built by analogy with a form of SrSb₂, in space group P2_1/m, lies 5 meV per atom below the crystal.", "At its size, the gap in r²SCAN+rVV10 is typically 20 to 40% too narrow, by our tests, and can be under half the real one."]}, "run_times": {"this_property": ["Our DFT code, r²SCAN+rVV10 single point with density of states, 2 runs (18 atoms, 75 k-points, 405-point k-mesh for the density of states): 50 s to 3.3 min each on 16 vCPUs.", "Of these, the runs added for the analysis of the shells (methods run: r²SCAN+rVV10) used 53 vCPU-minutes.", "Of these, the runs added for the analysis of the band edges (methods run: r²SCAN+rVV10) used 13 vCPU-minutes.", "A calculation may also rest on runs that weren't added for it."]}}